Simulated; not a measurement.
{"formula": "Ba2OAtF", "space_group": "C2/m", "property": "effective masses", "method": {"name": "r²SCAN+rVV10 without spin–orbit coupling or phonons, as the bare bands' conductivity masses, averaged over each edge's carriers at 300 K", "program": "The DFT code and BoltzTraP2 26.3.1"}, "notes": ["A carrier's mass is the harmonic mean over directions.", "The distance to the next band is the least at one k-point, among the states within 0.1 eV of the edge.", "Spin–orbit coupling on its heavy atoms can change the masses markedly.", "Values are capped at 50 mₑ. A heavier mass is only rough, and the interpolation's noise can make it far too light.", "Coordinates of k are in the reciprocal axes of the conventional cell.", "The remaining notes are on the crystal's structure and ground state.", "Nearly all the compounds of At from which the hull is built are copies of like elements' compounds, so a missing competing phase is likelier than usual.", "Spin–orbit coupling, left out unless a result names it, is strong in At. In our r²SCAN tests it raised four astatides' formation energies by 0.2 eV per At atom, lowered KAtF₄'s by as much, and narrowed the astatides' gaps by up to 0.9 eV.", "The gap in r²SCAN+rVV10 is typically 20 to 30% too narrow, by our tests.", "With spin–orbit coupling a gap in r²SCAN+rVV10 is usually too narrow, so it needn't be nearer the real one than the gap without."], "caution": "Some of these results are doubtful; see the notes after them.", "structure": {"cell": {"a": 14.23, "b": 4.373, "c": 10.707, "beta": 119.28}, "sites": [["Ba", "4i", 0.034, 0, 0.2975], ["Ba", "4i", 0.35, 0, 0.9425], ["O", "4i", 0.468, 0, 0.8259], ["At", "4i", 0.3289, 0, 0.3671], ["F", "4i", 0.155, 0, 0.9326]], "relaxed_in": "r²SCAN+rVV10", "starting_structure": "a guess, made by putting other elements into another crystal's structure, with its cell estimated from like compounds, by learned potentials and a fit to DFT's volumes"}, "values": {"electron_mass_mₑ": 0.38, "electron_masses_by_direction_mₑ": {"at 3° from the normal to the bc plane": 0.34, "along b": 0.36, "at 3° from c": 0.45}, "electron_density_of_states_mass_mₑ": 0.37, "effective_density_of_conduction_states_at_300_K_per_cm3": 5.6e+18, "conduction_bottom_at": "Γ", "distance_to_the_next_conduction_band_eV": 1.05, "hole_mass_mₑ": 6.5, "hole_masses_by_direction_mₑ": {"along b": 2.2, "across that direction": "over 50"}, "hole_density_of_states_mass_mₑ": 13, "effective_density_of_valence_states_at_300_K_per_cm3": 1.2e+21, "valence_top_at": "zone-boundary point k = (0.5, 0.5, −0.5)", "distance_to_the_next_valence_band_eV": 0.03}, "ground_state": {"method": "r²SCAN+rVV10", "program": "dft", "energy_above_hull_meV_per_atom": 0, "magnetic_order": "none"}, "notes_on_the_results": {"notes": ["Holes, whose edge lies at the zone-boundary point k = (0.5, 0.5, −0.5): 2.25 mₑ along b and over 100 across that direction, with a harmonic mean of 6.54. Their density-of-states mass, with all bands and valleys, is 12.8 mₑ. At the edge's own wavevector, the next band lies 0.04 eV lower. Among the states within 0.1 eV of the edge, that vertical distance falls to about 0.03 eV.", "HSE06 puts the valence top at zone-boundary point k = (0, 0, 0.5), so the holes' masses may differ from these."], "on_the_method": {"known_error": "We have no test on bands as narrow as its holes', whose masses depend strongly on the functional, and whose real carriers often hop as small polarons."}}, "run_times": {"this_property": ["r²SCAN+rVV10 single point with band energies, 6 runs (10 atoms, 36 k-points): from 14 s (bands at 48 k-points) to 51 s (bands at 320 k-points) on 16 vCPUs, summing to 2.8 min.", "r²SCAN+rVV10 single point with band energies (10 atoms, 36 k-points, bands at 1 k-point): 31 s on 4 vCPUs (Intel Xeon).", "BoltzTraP2, band interpolation and Boltzmann transport (10 atoms, 7 bands, 551 irreducible k-points): 28 s on 4 vCPUs (AMD EPYC).", "Together these used 49 vCPU-minutes."]}}